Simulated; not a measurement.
{"reaction": "WHCl4 + AlH3 → WH2Cl3 + AlH2Cl", "what": "Exchange of ligands in the gas: Cl on W changes places with H on the Al of AlH3.", "about": "One reaction of two uncharged molecules in the gas. The first is a precursor for atomic layer or chemical vapour deposition, a fragment of one or the product of its earlier exchanges, and the other a co-reactant, etchant, by-product or radical that it may meet. Such reactions run where doses overlap, and are only analogues of those on a surface. The reaction was listed by rule, so the same pair may react faster in another way, and its molecules may never have been made. Each is taken as a monomer, though some, such as BH3 and many of Al's, dimerise. Formulas show which atoms are joined, and no multiple bonds.", "method": {"program": "PySCF 2.15.1, in Gaussian basis sets with density fitting. Elements beyond Kr have scalar-relativistic core potentials, and lighter ones no relativity.", "search": "The learned potential OrbMol-v2 searched each molecule's shapes, conformers and spins. It sought the path from random guesses with the bonds half made, and by drawing the free molecules together, and followed each saddle down on both sides. Isomers of one complex are taken to interconvert freely.", "structures": "The lowest few forms of each molecule and the lowest path's saddles were relaxed in ωB97X-D3(BJ), in def2-TZVP with def2-SVP on C and H. So were that path's intermediates, and the reactants' complex and the deepest one where the potential binds them by over 34 kJ/mol, in one whole spin. That functional also gave the harmonic vibrations (by finite differences), the dipoles, the Mayer bond orders and the Hirshfeld charges, whose free atoms are spherical, spin-restricted Hartree–Fock ones. A structure that is marked as repeated is ωB97X-V's instead, as are its vibrations.", "energies": "Single points on those structures in def2-TZVPD, with no counterpoise correction. ωB97M-V is the main method, and each molecule has the spin that is lowest in it. Open shells are unrestricted, and so is a singlet saddle, pair's complex or molecule with a partly filled d shell, where ωB97X-D3(BJ) finds that lower. Those states were tested for stability only in that functional, from which the others start. The d⁰ molecules of Cr, Ru and Os were tested too, unless a doubt says otherwise, but are taken as open shells only where all four functionals prefer that by 8 kJ/mol or more, since exact exchange favours it. Other singlet molecules are restricted and untested. r²SCAN has no exact exchange, and usually puts barriers too low. Spin–orbit coupling is left out, but for the levels of free O, OH and halogen atoms, which are from separate first-order PBE0 runs in our DFT code.", "CCSD(T)": "On restricted Hartree–Fock orbitals with a frozen core, in def2-TZVPP, plus MP2's change on going to def2-QZVPP. It isn't extrapolated to a complete basis. Transition metals' outer s and p shells, and the d shells of Ga to Br and In to I, are correlated in these valence bases with no counterpoise correction, which overbinds their saddles and complexes (by up to 26 kJ/mol, or 39%, in a few tests in MP2).", "thermal_terms": "Ideal gases at 1 bar, of rigid rotors with unscaled harmonic vibrations, each in one conformer. The entropy of modes under about 100 cm⁻¹ is damped by Grimme's formula. All the methods share these terms.", "rates": "Transition-state theory from the free reactants over each saddle, with Eckart's tunnelling. That is in series with their meeting, as hard spheres 5 Å across, and with the products' parting, by detailed balance with such a meeting (or for a single product, with its falling apart at kT/h). They're forward rates, in the limit of high pressure, with any complex in a steady state. An error of 10 kJ/mol changes one eightfold at 300 °C. The shared entropies' error can be tenfold too, and isn't in the spread."}, "known_errors": ["Against measurements on small molecules, ωB97M-V missed three of our five marks. Its reaction enthalpies are off by 7 kJ/mol on average (8%) in 27 cases with no transition metal, which passed, and by 20 (24%) in 14 with one, which missed. Its 16 rates of abstraction are off threefold on average, which passed. Its 12 other rates are off twentyfold, and their changes between like cases by 106%, which missed. The worst are its only two of transition metals: Ti(NMe2)4 with NH3 is ten million times too slow, for no known reason, and Fe(CO)4 with H2, which changes spin, 20,000 times too fast. Its 20 activation energies are off by 7 kJ/mol (42%), which missed. In that order CCSD(T), which lacks that Ti case, is off by 6%, 16%, elevenfold, eightfold and 21%. Four more cases have no calculated rate. Nearly all the rates are of silanes and germanes, and none is of Mo, W, Ru, Rh or Ir, nor of an exchange between centres, a silylation, an addition to an oxo or a transfer of O.", "In 47 random cases with a rate, most of them small, a separate search from other random starts gave one over ten times higher in 1 (2%), by 300,000 times, and over ten times lower in 2.", "DFT refines only the potential's lowest saddle for a stage, unless that fails. "], "molecules": {"WHCl4": {"spin": "doublet", "reacting_bonds": ["W–Cl 2.25 Å, order 1.18"], "charges_e": ["W +0.49"], "dipole_D": 1.07, "symmetry_number": 1}, "AlH3": {"spin": "singlet", "reacting_bonds": ["Al–H 1.59 Å, order 0.95"], "charges_e": ["Al +0.49"], "dipole_D": 0.0, "symmetry_number": 6}, "WH2Cl3": {"spin": "doublet", "reacting_bonds": ["W–H 1.67 Å, order 0.92"], "charges_e": ["W +0.44"], "dipole_D": 0.57, "symmetry_number": 1}, "AlH2Cl": {"spin": "singlet", "reacting_bonds": ["Al–Cl 2.10 Å, order 1.18"], "charges_e": ["Al +0.52"], "dipole_D": 1.3, "symmetry_number": 2}}, "reaction_enthalpy_at_298_K_kJ_mol": {"ωB97M-V": -91.7, "PW6B95-D3(BJ)": -81.2, "PBE0-D3(BJ)": -84.6, "r²SCAN-D4": -81.0, "CCSD(T)": -92.1, "range": "11.1 kJ/mol, 13% of their mean size", "signs": "agree"}, "of_which_zero_point_kJ_mol": 3.1, "reaction_entropy_at_298_K_J_mol_K": 26.9, "ωB97M-V_reaction_free_energy_at_1_bar_kJ_mol": {"100 °C": -101.8, "200 °C": -104.5, "300 °C": -107.2, "400 °C": -109.9}, "paths": [{"whole_spin": "doublet", "tries": 64, "path": "The lowest found. A lower one may exist.", "stages": [{"no_barrier": "On the potential the free reactants can fall together into the products' complex with no barrier. ωB97X-D3(BJ) single points at 18 places on that approach, from +1 to -184 kJ/mol over those molecules in their lowest spins, show none over 4 kJ/mol, though one between two of them wouldn't show, and that functional and basis tend to bind more than ωB97M-V does."}], "lowest_complexes_found": [{"what": "the reactants' complex", "enthalpy_over_the_free_reactants_at_298_K_kJ_mol": {"ωB97M-V": -110.8, "PW6B95-D3(BJ)": -120.6, "PBE0-D3(BJ)": -120.9, "r²SCAN-D4": -124.3, "range": "13.5 kJ/mol, 11% of their mean size", "signs": "agree"}, "entropy_at_298_K_J_mol_K": -162.8, "parting": ["W–Cl 2.30 Å, order 1.15", "Al–H 1.73 Å, order 0.38"], "forming": ["W–H 1.80 Å, order 0.53", "Al–Cl 3.49 Å, order 0.00"], "other_bonds_between_the_two": ["W–Al 2.79 Å, order 0.41", "H–Al 1.73 Å, order 0.38"], "charge_on_the_first_reactants_atoms_e": -0.07, "spin_on_them": 0.99}]}], "rates": {"no_saddle": "The methods enter only by the reaction's free energy, so their agreement says nothing of the rate's error.", "°C": [100, 200, 300, 400], "log10_rate_constant_cm3_per_molecule_and_s": {"hard spheres": [-9.4, -9.3, -9.3, -9.2]}, "ωB97M-V_log10_chance_per_collision": [0.0, 0.0, 0.0, 0.0], "ωB97M-V_limited_at_300_°C_by": "the reactants' meeting, so this is only a ceiling, and the need to line up can make the real rate far lower"}, "doubts": ["An open 5d shell has strong spin–orbit coupling, which is left out, and can move these energies by tens of kJ/mol.", "Some of these results are doubtful; see the notes after them."], "notes_on_the_results": {"doubts": ["WH2Cl3 has an imaginary mode, of 80i cm⁻¹, which is counted as real. A lower structure may lie near.", "At 100 °C and 1 bar a complex's free energy in ωB97M-V is 77 kJ/mol under both the free reactants' and the products'. So once collisions have cooled it the pair can be held there, and the products may come far more slowly than this rate, which counts only free reactants."]}, "run_times": ["search over shapes, conformers and spins, with the learned potential OrbMol-v2, 4 runs (4 to 6 atoms): 13 to 18 s each on 4 vCPUs (AMD EPYC, Intel Xeon).", "ωB97X-D3(BJ) relaxations and vibrations, and single points in four functionals, in PySCF, 3 runs (6 atoms): 802 to 1,281 s each on 16 vCPUs (AMD EPYC).", "ωB97X-D3(BJ) relaxations and vibrations, and single points in four functionals, in PySCF, 2 runs (4 atoms): 15 to 25 s each on 4 vCPUs (AMD EPYC).", "search for a reaction's path, with the learned potential OrbMol-v2 (10 atoms): 160 s on 16 vCPUs (AMD EPYC).", "ωB97X-D3(BJ) single points along a path, in PySCF (10 atoms): 999 s on 8 vCPUs (AMD EPYC).", "ωB97X-D3(BJ) relaxation of a complex, its vibrations, and single points in four functionals, in PySCF, 2 runs (10 atoms): 1,730 to 1,744 s each on 8 vCPUs (AMD EPYC).", "ωB97X-V relaxation of a complex, its vibrations, and single points in four functionals, in PySCF (10 atoms): 1,464 s on 32 vCPUs (Intel Xeon).", "CCSD(T) in a triple-zeta basis, and MP2 in that and a quadruple-zeta one, in PySCF (6 atoms): 2,013 s on 16 vCPUs (AMD EPYC).", "CCSD(T) in a triple-zeta basis, and MP2 in that and a quadruple-zeta one, in PySCF, 2 runs (4 atoms): 7 to 17 s each on 4 vCPUs (AMD EPYC).", "search for forms with the ligands in other places, with the learned potential OrbMol-v2 (6 atoms): 30 s on 4 vCPUs (Intel Xeon).", "CCSD(T) in a triple-zeta basis, and MP2 in that and a quadruple-zeta one, in PySCF (6 atoms): 2,038 s on 8 vCPUs (AMD EPYC)."]}